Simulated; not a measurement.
{"material": "I-42d AgInS₂(103) on R-3m NaN₃(01-12)", "family": "junctions of semiconductors and insulators", "design": {"substrate": "NaN3", "film": "AgInS2", "fit": 1}, "method": "One abrupt interface between two stoichiometric slabs in vacuum, at 0 K, with the film strained to the substrate. Indices are on the axes of each space group's standard setting. Each crystal was relaxed beforehand in r²SCAN+rVV10 in VASP. The learned potential PET-MAD ranked its faces and endings, and with D3 chose the arrangement, and but for magnetic metals and some other magnets set the film's thinning and inner displacements and each slab's far face, which DFT holds as they are. r²SCAN+rVV10 in our DFT code (PAW, 480 eV, dipole correction) relaxed up to 6 Å on each side of the interface, and the same atoms of each slab alone, for up to three pairs of endings. The values are those of the pair with the highest work of separation less the cost of its two cuts, which is the potential's less what the bare slabs gain in DFT. Band edges are those of the unstrained bulk crystals in HSE06, plus any spin–orbit shift from r²SCAN in VASP, lined up by the atoms' potentials in each slab's middle, and followed to the interface along any field there.", "check_against_measurements": {"summary": "The valence offsets were compared with published measurements on 103 pairs, whatever face was measured, and the conduction offsets on 40, many of them derived from measured gaps. They were 0.91 and 0.93 eV off (root mean square). Half of the valence offsets were within 0.38 eV, but 19 missed by over 1 eV, and the worst by 3.9 eV. Sorted afterwards, those with a face that is said to be made neutral by a partly filled plane, or with a warning of a field, did no better than predicting no change, and those with a gap of over 6 eV were about 1.2 eV off. The work and the dipole are unchecked. About a fifth of the library was added after this comparison: most of its magnets, ordered alloys and semimetals, every crystal of over 24 atoms, and those with Pr, Nd or a noble gas.", "properties": {"valence offset": {"bar": "missed, with a mean error in a change of 0.92 eV, against a bar of 0.35 and 1.76 for predicting no change", "least_change_taken_as_resolved": "0.95 eV"}, "conduction offset": {"bar": "missed, with a mean error in a change of 0.70 eV, against a bar of 0.35 and 1.42 for predicting no change", "least_change_taken_as_resolved": "0.95 eV"}}}, "known_limit": "Our DFT code often warns that a k-mesh, which is shifted off Γ, lacks the crystal's symmetry. For 107 bulk crystals with that warning, the HSE06 gaps were within 0.1 eV of VASP's. Its effect on the slabs is untested.", "warnings": ["Nothing tests how far the two crystals would react in time, or whether this interface could be grown. Other faces, endings or oxygen contents can give very different values."], "substrate": {"formula": "NaN3", "space_group": "R-3m", "lattice_lengths_A": [3.551, 3.551, 15.253], "face": "(01-12)", "cells_in_the_ending": 1, "outer_planes_before_relaxing": "N, NaN at 0.4 Å, N at 0.9 Å, N at 2.9 Å", "on_the_relaxed_bare_face": "each element's outermost atom lies at a depth of 0.0 Å for N and 0.3 Å for Na", "hse06_gap_eV": 5.24, "r2scan_rvv10_gap_without_spin_orbit_coupling_eV": 4.34, "spin_orbit_coupling_included": false, "bare_ionisation_energy_eV": 5.93, "bare_electron_affinity_eV": 0.69}, "film": {"formula": "AgInS2", "space_group": "I-42d", "lattice_lengths_A": [5.877, 5.877, 11.228], "face": "(103)", "cells_in_the_ending": 1, "outer_planes_before_relaxing": "S, In at 0.4 Å, S at 0.8 Å, In at 1.2 Å", "on_the_relaxed_bare_face": "each element's outermost atom lies at a depth of 0.0 Å for S, 1.2 Å for In and 2.2 Å for Ag", "note": "The lattice lengths are the unstrained crystal's, and the bare levels the strained film's.", "hse06_gap_eV": 1.45, "r2scan_rvv10_gap_without_spin_orbit_coupling_eV": 0.78, "spin_orbit_coupling_included": true, "bare_ionisation_energy_eV": 6.88, "bare_electron_affinity_eV": 5.42}, "fit": "2 cells of AgInS₂(103) on 6 of NaN₃(01-12), with [3-1-1] along [2-1-10], in 116.8 Å² and 280 atoms; the film is strained by −0.5% and −4.5% in the plane and +3.0% along its normal", "values": {"valence_offset_eV": 1.17, "conduction_offset_eV": -2.62, "work_of_separation_J_per_m2": 0.43, "shortest_distance_across_A": 2.29, "interface_dipole_eV": 2.11, "alignment": "straddling (type I), with the lower conduction edge in AgInS₂ and the higher valence edge in AgInS₂"}, "standard_errors": {}, "definitions": {"valence_offset_eV": "The film's valence edge less the substrate's.", "conduction_offset_eV": "The film's conduction edge less the substrate's.", "work_of_separation_J_per_m2": "The energy to part the interface into two relaxed slabs, with the film still strained.", "shortest_distance_across_A": "The shortest distance between an atom of the substrate and one of the film.", "interface_dipole_eV": "How far joining raises the film's levels against the substrate's, from where a common vacuum level puts them."}, "search": ["the learned potential PET-MAD, with D3's dispersion, relaxed 32 placings of 2 pairs of endings, and has a work of separation of 0.43 J/m² for this one", "NaN₃ ends, before relaxing and in one cell of its face, in N, NaN at 0.4 Å, N at 0.9 Å, N at 2.9 Å", "AgInS₂ ends, before relaxing and in one cell of its face, in S, In at 0.4 Å, S at 0.8 Å, In at 1.2 Å"], "other_endings": ["in the same DFT with AgInS₂ ending in Ag, S at 0.4 Å, Ag at 0.8 Å, S at 1.2 Å, which ranks 0.13 J/m² behind: valence offset +0.61 eV, conduction offset −3.18 eV, dipole +1.19 eV and work of separation 0.31 J/m², with a bare ionisation energy of 6.51 eV for AgInS₂ and In–N nearest across (its joined cell's furthest atom, of Ag, moved 1.14 Å)"], "bonding": "shortest distance across 2.29 Å (In–N, the film's atom first); contacts within 1.17 times their covalent radii and 0.7 Å of both atoms' shortest: In–N 3.4 per nm² at 2.29–2.47 Å, S–Na 5.1 per nm² at 2.65–2.87 Å", "structure": {"cell_A": [[-10.654, 0.0, 0.0], [-3.551, -10.964, 0.0], [0.0, 0.0, 56.0]], "symbols": "N Na N N N Na N N N Na N N N Na N N N Na N N N Na N N N Na N N N Na N N N Na N N N Na N N N Na N N N Na N N N Na N N N Na N N N Na N N N Na N N N Na N N N Na N N N Na N N N Na N N N Na N N N Na N N N Na N N N Na N N N Na N N N Na N N N Na N N N Na N N N Na N N N Na N N N Na N N N Na N N N Na N N N Na N N N Na N N N Na N N N Na N N N Na N N N Na N N N Na N N N Na N N N Na N N Ag S Ag S In S In S Ag S Ag S In S In S Ag S Ag S In S In S Ag S Ag S In S In S Ag S Ag S In S In S Ag S Ag S In S In S Ag S Ag S In S In S Ag S Ag S In S In S Ag S Ag S In S In S Ag S Ag S In S In S Ag S Ag S In S In S Ag S Ag S In S In S Ag S Ag S In S In S Ag S Ag S In S In S", "substrate_atoms": 168, "positions_from_the_learned_potential_A": [[-8.89, -3.12, 7.19], [-10.66, -1.53, 7.52], [-8.89, -4.25, 7.48], [-8.88, -5.39, 7.77], [-10.67, -1.91, 9.96], [-8.88, -0.27, 10.3], [-10.66, -3.02, 10.34], [-10.65, -4.12, 10.73], [-8.88, -0.77, 12.74], [-10.65, -4.6, 13.18], [-8.88, -1.86, 13.18], [-8.88, -2.95, 13.62], [-10.65, -5.1, 15.59], [-8.88, -3.45, 16.03], [-10.65, -0.71, 16.03], [-10.65, -1.8, 16.47], [-8.88, -3.95, 18.44], [-10.65, -2.3, 18.88], [-8.88, -5.04, 18.88], [-8.88, -0.65, 19.32], [-10.72, -2.83, 21.35], [-8.97, -1.16, 21.78], [-10.63, -3.88, 21.85], [-10.54, -4.94, 22.35], [-9.07, -1.72, 24.5], [-10.44, -5.41, 24.72], [-8.72, -2.74, 24.93], [-8.38, -3.81, 25.3], [-5.34, -3.12, 7.19], [-7.11, -1.53, 7.52], [-5.34, -4.25, 7.48], [-5.33, -5.39, 7.77], [-7.11, -1.91, 9.96], [-5.33, -0.27, 10.3], [-7.11, -3.02, 10.34], [-7.1, -4.12, 10.73], [-5.33, -0.77, 12.74], [-7.1, -4.6, 13.18], [-5.33, -1.86, 13.18], [-5.33, -2.95, 13.62], [-7.1, -5.1, 15.59], [-5.33, -3.45, 16.03], [-7.1, -0.71, 16.03], [-7.1, -1.8, 16.47], [-5.33, -3.95, 18.44], [-7.1, -2.3, 18.88], [-5.33, -5.04, 18.88], [-5.33, -0.65, 19.32], [-7.22, -2.78, 21.31], [-5.45, -1.11, 21.69], [-7.13, -3.9, 21.66], [-7.05, -5.01, 21.99], [-5.65, -1.5, 24.06], [-6.81, -5.58, 24.27], [-5.43, -2.62, 24.33], [-5.21, -3.74, 24.59], [-8.89, -8.6, 7.19], [-10.66, -7.02, 7.52], [-8.89, -9.73, 7.48], [-8.88, -10.87, 7.77], [-10.67, -7.39, 9.96], [-8.88, -5.76, 10.3], [-10.66, -8.5, 10.34], [-10.65, -9.61, 10.73], [-8.88, -6.25, 12.74], [-10.65, -10.08, 13.18], [-8.88, -7.34, 13.18], [-8.88, -8.44, 13.62], [-10.65, -10.58, 15.59], [-8.88, -8.93, 16.03], [-10.65, -6.19, 16.03], [-10.65, -7.29, 16.47], [-8.88, -9.43, 18.44], [-10.65, -7.78, 18.88], [-8.88, -10.52, 18.88], [-8.88, -6.14, 19.32], [-10.62, -8.23, 21.36], [-8.83, -6.65, 21.73], [-10.74, -9.3, 21.8], [-10.87, -10.38, 22.25], [-8.77, -7.25, 24.29], [-10.89, -10.9, 24.6], [-8.92, -8.26, 24.84], [-9.12, -9.32, 25.33], [-1.79, -3.12, 7.19], [-3.56, -1.53, 7.52], [-1.79, -4.25, 7.48], [-1.78, -5.39, 7.77], [-3.56, -1.91, 9.96], [-1.78, -0.27, 10.3], [-3.56, -3.02, 10.34], [-3.55, -4.12, 10.73], [-1.78, -0.77, 12.74], [-3.55, -4.6, 13.18], [-1.78, -1.86, 13.18], [-1.78, -2.95, 13.62], [-3.55, -5.1, 15.59], [-1.78, -3.45, 16.03], [-3.55, -0.71, 16.03], [-3.55, -1.8, 16.47], [-1.78, -3.95, 18.44], [-3.55, -2.3, 18.88], [-1.78, -5.04, 18.88], [-1.78, -0.65, 19.32], [-3.64, -2.75, 21.39], [-1.83, -1.14, 21.76], [-3.51, -3.85, 21.78], [-3.39, -4.94, 22.17], [-1.76, -1.73, 24.25], [-3.81, -5.48, 25.27], [-1.49, -2.59, 24.96], [-1.19, -3.52, 25.64], [-5.34, -8.6, 7.19], [-7.11, -7.02, 7.52], [-5.34, -9.73, 7.48], [-5.33, -10.87, 7.77], [-7.11, -7.39, 9.96], [-5.33, -5.76, 10.3], [-7.11, -8.5, 10.34], [-7.1, -9.61, 10.73], [-5.33, -6.25, 12.74], [-7.1, -10.08, 13.18], [-5.33, -7.34, 13.18], [-5.33, -8.44, 13.62], [-7.1, -10.58, 15.59], [-5.33, -8.93, 16.03], [-7.1, -6.19, 16.03], [-7.1, -7.29, 16.47], [-5.33, -9.43, 18.44], [-7.1, -7.78, 18.88], [-5.33, -10.52, 18.88], [-5.33, -6.14, 19.32], [-7.02, -8.26, 21.32], [-5.15, -6.62, 21.65], [-7.12, -9.36, 21.7], [-7.22, -10.47, 22.08], [-4.96, -7.22, 23.9], [-3.7, -0.06, 24.44], [-5.31, -8.27, 24.3], [-5.64, -9.32, 24.69], [-12.44, -8.6, 7.19], [-3.56, -7.02, 7.52], [-12.44, -9.73, 7.48], [-12.44, -10.87, 7.77], [-3.56, -7.39, 9.96], [-12.43, -5.76, 10.3], [-3.56, -8.5, 10.34], [-3.55, -9.61, 10.73], [-12.43, -6.25, 12.74], [-3.55, -10.08, 13.18], [-12.43, -7.34, 13.18], [-12.43, -8.44, 13.62], [-3.55, -10.58, 15.59], [-12.43, -8.93, 16.03], [-3.55, -6.19, 16.03], [-3.55, -7.29, 16.47], [-12.43, -9.43, 18.44], [-3.55, -7.78, 18.88], [-12.43, -10.52, 18.88], [-12.43, -6.14, 19.32], [-3.38, -8.38, 21.3], [-12.39, -6.59, 21.85], [-3.48, -9.41, 21.83], [-3.58, -10.45, 22.37], [-12.35, -6.95, 24.61], [-3.79, -10.82, 24.87], [-12.68, -7.9, 25.17], [-13.03, -8.9, 25.71], [-10.35, -4.19, 48.0], [-9.59, -6.25, 48.81], [-7.53, -5.38, 47.68], [-3.87, -1.52, 48.24], [-2.1, -0.82, 46.9], [-10.81, -2.29, 46.69], [-8.39, -1.55, 46.6], [-7.01, -3.55, 46.04], [-4.68, -2.27, 45.99], [-5.22, -10.02, 45.28], [-11.74, -3.76, 44.8], [-10.13, -5.67, 44.51], [-7.9, -4.72, 44.05], [-6.43, -6.68, 43.68], [-2.38, -0.29, 43.26], [-0.99, -2.25, 42.76], [-9.32, -1.25, 42.47], [-7.94, -3.34, 42.01], [-5.67, -2.3, 41.62], [-5.92, -9.8, 41.26], [-1.9, -3.43, 40.79], [-12.84, -10.82, 40.37], [-8.79, -4.47, 40.0], [-7.4, -6.43, 39.5], [-6.85, -10.91, 39.21], [-1.91, -2.04, 38.76], [-10.3, -1.0, 38.36], [-8.78, -3.02, 38.01], [-6.54, -2.13, 37.54], [-5.05, -4.04, 37.12], [-2.77, -3.17, 36.75], [-13.8, -10.61, 36.25], [-9.71, -4.13, 35.96], [-8.32, -6.22, 35.51], [-6.05, -5.18, 35.11], [-2.76, -1.72, 34.76], [-0.51, -0.83, 34.29], [-9.68, -2.74, 33.87], [-7.4, -1.87, 33.5], [-6.01, -3.83, 33.0], [-3.68, -2.83, 32.71], [-4.07, -10.4, 32.26], [-10.77, -3.73, 31.8], [-9.15, -5.76, 31.63], [-6.86, -5.08, 31.06], [-3.61, -1.49, 30.6], [-1.4, -0.51, 30.14], [-10.64, -2.5, 29.63], [-8.41, -1.34, 29.53], [-7.02, -3.48, 29.2], [-4.83, -2.71, 28.39], [-4.57, -10.22, 28.04], [-11.66, -3.89, 27.87], [-10.1, -5.74, 27.45], [-7.81, -4.9, 27.36], [-6.15, -6.42, 26.69], [-12.13, -9.68, 48.0], [-7.82, -0.77, 48.81], [-9.31, -10.86, 47.68], [-5.65, -7.01, 48.24], [-3.88, -6.3, 46.9], [-12.58, -7.77, 46.69], [-10.17, -7.03, 46.6], [-8.79, -9.03, 46.04], [-6.45, -7.75, 45.99], [-3.44, -4.54, 45.28], [-13.52, -9.24, 44.8], [-8.36, -0.19, 44.51], [-9.68, -10.2, 44.05], [-4.66, -1.2, 43.68], [-4.16, -5.77, 43.26], [-2.76, -7.73, 42.76], [-11.1, -6.73, 42.47], [-9.71, -8.82, 42.01], [-7.44, -7.78, 41.62], [-4.15, -4.32, 41.26], [-3.68, -8.92, 40.79], [-11.07, -5.34, 40.37], [-10.57, -9.96, 40.0], [-5.62, -0.95, 39.5], [-5.07, -5.43, 39.21], [-3.69, -7.52, 38.76], [-12.08, -6.48, 38.36], [-10.56, -8.5, 38.01], [-8.31, -7.62, 37.54], [-6.82, -9.52, 37.12], [-4.54, -8.66, 36.75], [-12.03, -5.13, 36.25], [-11.48, -9.61, 35.96], [-6.55, -0.73, 35.51], [-7.83, -10.66, 35.11], [-4.54, -7.2, 34.76], [-2.29, -6.32, 34.29], [-11.45, -8.22, 33.87], [-9.18, -7.36, 33.5], [-7.78, -9.31, 33.0], [-5.46, -8.31, 32.71], [-2.3, -4.92, 32.26], [-12.54, -9.3, 31.86], [-7.37, -0.33, 31.57], [-8.62, -10.55, 31.06], [-5.41, -6.99, 30.6], [-3.17, -6.08, 30.22], [-12.25, -7.96, 29.77], [-9.93, -6.97, 29.63], [-8.4, -8.93, 29.22], [-6.05, -8.23, 28.32], [-3.23, -4.78, 28.15], [-12.91, -9.46, 27.96], [-7.71, -0.22, 27.38], [-8.88, -10.45, 27.38], [-3.71, -1.13, 26.91]], "relaxed_positions_A": [[-8.89, -3.12, 7.19], [-10.66, -1.53, 7.52], [-8.89, -4.25, 7.48], [-8.88, -5.39, 7.77], [-10.67, -1.91, 9.96], [-8.88, -0.27, 10.3], [-10.66, -3.02, 10.34], [-10.65, -4.12, 10.73], [-8.88, -0.77, 12.74], [-10.65, -4.6, 13.18], [-8.88, -1.86, 13.18], [-8.88, -2.95, 13.62], [-10.65, -5.1, 15.59], [-8.88, -3.45, 16.03], [-10.65, -0.71, 16.03], [-10.65, -1.8, 16.47], [-8.88, -3.95, 18.44], [-10.65, -2.3, 18.88], [-8.88, -5.04, 18.88], [-8.88, -0.65, 19.32], [-10.75, -2.83, 21.32], [-9.0, -1.16, 21.81], [-10.64, -3.88, 21.84], [-10.53, -4.93, 22.35], [-9.11, -1.73, 24.45], [-10.43, -5.37, 24.72], [-8.72, -2.75, 24.87], [-8.34, -3.79, 25.27], [-5.34, -3.12, 7.19], [-7.11, -1.53, 7.52], [-5.34, -4.25, 7.48], [-5.33, -5.39, 7.77], [-7.11, -1.91, 9.96], [-5.33, -0.27, 10.3], [-7.11, -3.02, 10.34], [-7.1, -4.12, 10.73], [-5.33, -0.77, 12.74], [-7.1, -4.6, 13.18], [-5.33, -1.86, 13.18], [-5.33, -2.95, 13.62], [-7.1, -5.1, 15.59], [-5.33, -3.45, 16.03], [-7.1, -0.71, 16.03], [-7.1, -1.8, 16.47], [-5.33, -3.95, 18.44], [-7.1, -2.3, 18.88], [-5.33, -5.04, 18.88], [-5.33, -0.65, 19.32], [-7.25, -2.78, 21.3], [-5.47, -1.12, 21.69], [-7.15, -3.89, 21.64], [-7.04, -5.01, 21.98], [-5.66, -1.57, 24.04], [-6.78, -5.57, 24.26], [-5.37, -2.68, 24.28], [-5.08, -3.78, 24.52], [-8.89, -8.6, 7.19], [-10.66, -7.02, 7.52], [-8.89, -9.73, 7.48], [-8.88, -10.87, 7.77], [-10.67, -7.39, 9.96], [-8.88, -5.76, 10.3], [-10.66, -8.5, 10.34], [-10.65, -9.61, 10.73], [-8.88, -6.25, 12.74], [-10.65, -10.08, 13.18], [-8.88, -7.34, 13.18], [-8.88, -8.44, 13.62], [-10.65, -10.58, 15.59], [-8.88, -8.93, 16.03], [-10.65, -6.19, 16.03], [-10.65, -7.29, 16.47], [-8.88, -9.43, 18.44], [-10.65, -7.78, 18.88], [-8.88, -10.52, 18.88], [-8.88, -6.14, 19.32], [-10.59, -8.24, 21.35], [-8.82, -6.65, 21.74], [-10.74, -9.31, 21.8], [-10.88, -10.39, 22.25], [-8.79, -7.24, 24.23], [-10.86, -10.97, 24.59], [-8.95, -8.26, 24.77], [-9.14, -9.31, 25.29], [-1.79, -3.12, 7.19], [-3.56, -1.53, 7.52], [-1.79, -4.25, 7.48], [-1.78, -5.39, 7.77], [-3.56, -1.91, 9.96], [-1.78, -0.27, 10.3], [-3.56, -3.02, 10.34], [-3.55, -4.12, 10.73], [-1.78, -0.77, 12.74], [-3.55, -4.6, 13.18], [-1.78, -1.86, 13.18], [-1.78, -2.95, 13.62], [-3.55, -5.1, 15.59], [-1.78, -3.45, 16.03], [-3.55, -0.71, 16.03], [-3.55, -1.8, 16.47], [-1.78, -3.95, 18.44], [-3.55, -2.3, 18.88], [-1.78, -5.04, 18.88], [-1.78, -0.65, 19.32], [-3.66, -2.7, 21.35], [-1.85, -1.12, 21.78], [-3.51, -3.83, 21.65], [-3.37, -4.95, 21.95], [-1.79, -1.72, 24.21], [-3.9, -5.55, 25.49], [-1.47, -2.56, 24.95], [-1.12, -3.43, 25.66], [-5.34, -8.6, 7.19], [-7.11, -7.02, 7.52], [-5.34, -9.73, 7.48], [-5.33, -10.87, 7.77], [-7.11, -7.39, 9.96], [-5.33, -5.76, 10.3], [-7.11, -8.5, 10.34], [-7.1, -9.61, 10.73], [-5.33, -6.25, 12.74], [-7.1, -10.08, 13.18], [-5.33, -7.34, 13.18], [-5.33, -8.44, 13.62], [-7.1, -10.58, 15.59], [-5.33, -8.93, 16.03], [-7.1, -6.19, 16.03], [-7.1, -7.29, 16.47], [-5.33, -9.43, 18.44], [-7.1, -7.78, 18.88], [-5.33, -10.52, 18.88], [-5.33, -6.14, 19.32], [-6.99, -8.24, 21.33], [-5.13, -6.61, 21.65], [-7.13, -9.35, 21.68], [-7.27, -10.46, 22.04], [-4.88, -7.2, 23.91], [-3.74, -0.05, 24.42], [-5.29, -8.26, 24.23], [-5.69, -9.3, 24.57], [-12.44, -8.6, 7.19], [-3.56, -7.02, 7.52], [-12.44, -9.73, 7.48], [-12.44, -10.87, 7.77], [-3.56, -7.39, 9.96], [-12.43, -5.76, 10.3], [-3.56, -8.5, 10.34], [-3.55, -9.61, 10.73], [-12.43, -6.25, 12.74], [-3.55, -10.08, 13.18], [-12.43, -7.34, 13.18], [-12.43, -8.44, 13.62], [-3.55, -10.58, 15.59], [-12.43, -8.93, 16.03], [-3.55, -6.19, 16.03], [-3.55, -7.29, 16.47], [-12.43, -9.43, 18.44], [-3.55, -7.78, 18.88], [-12.43, -10.52, 18.88], [-12.43, -6.14, 19.32], [-3.38, -8.4, 21.27], [-12.38, -6.61, 21.86], [-3.48, -9.42, 21.82], [-3.58, -10.45, 22.39], [-12.32, -6.92, 24.57], [-3.83, -10.79, 24.93], [-12.69, -7.84, 25.17], [-13.09, -8.79, 25.75], [-10.36, -4.16, 48.02], [-9.6, -6.22, 48.84], [-7.54, -5.35, 47.7], [-3.88, -1.49, 48.27], [-2.11, -0.79, 46.92], [-10.81, -2.25, 46.71], [-8.4, -1.52, 46.63], [-7.02, -3.51, 46.07], [-4.68, -2.24, 46.01], [-5.23, -9.98, 45.3], [-11.75, -3.72, 44.83], [-10.14, -5.64, 44.54], [-7.91, -4.69, 44.08], [-6.44, -6.65, 43.71], [-2.39, -0.26, 43.28], [-1.0, -2.21, 42.78], [-9.33, -1.22, 42.49], [-7.94, -3.3, 42.04], [-5.68, -2.27, 41.65], [-5.93, -9.77, 41.29], [-1.91, -3.4, 40.82], [-12.85, -10.79, 40.4], [-8.8, -4.44, 40.03], [-7.4, -6.4, 39.53], [-6.86, -10.88, 39.24], [-1.92, -2.0, 38.79], [-10.31, -0.97, 38.39], [-8.79, -2.99, 38.04], [-6.54, -2.1, 37.57], [-5.05, -4.01, 37.15], [-2.78, -3.14, 36.78], [-13.81, -10.58, 36.28], [-9.71, -4.1, 35.99], [-8.33, -6.18, 35.54], [-6.06, -5.15, 35.14], [-2.77, -1.69, 34.78], [-0.52, -0.8, 34.31], [-9.69, -2.71, 33.9], [-7.41, -1.84, 33.52], [-6.01, -3.8, 33.02], [-3.69, -2.8, 32.74], [-4.08, -10.37, 32.28], [-10.75, -3.74, 31.83], [-9.15, -5.75, 31.63], [-6.86, -5.03, 31.08], [-3.61, -1.46, 30.61], [-1.4, -0.48, 30.17], [-10.63, -2.47, 29.66], [-8.37, -1.34, 29.5], [-6.99, -3.47, 29.17], [-4.76, -2.71, 28.42], [-4.55, -10.23, 28.03], [-11.65, -3.85, 27.91], [-10.14, -5.73, 27.43], [-7.82, -4.93, 27.4], [-6.27, -6.54, 26.68], [-12.14, -9.64, 48.02], [-7.82, -0.74, 48.84], [-9.32, -10.83, 47.7], [-5.66, -6.97, 48.27], [-3.88, -6.27, 46.92], [-12.59, -7.74, 46.71], [-10.18, -7.0, 46.63], [-8.79, -9.0, 46.07], [-6.46, -7.72, 46.01], [-3.45, -4.5, 45.3], [-13.53, -9.21, 44.83], [-8.37, -0.16, 44.54], [-9.69, -10.17, 44.08], [-4.67, -1.16, 43.71], [-4.17, -5.74, 43.28], [-2.77, -7.7, 42.78], [-11.1, -6.7, 42.49], [-9.72, -8.78, 42.04], [-7.45, -7.75, 41.65], [-4.16, -4.29, 41.29], [-3.69, -8.88, 40.82], [-11.08, -5.31, 40.4], [-10.58, -9.92, 40.03], [-5.63, -0.91, 39.53], [-5.08, -5.4, 39.24], [-3.7, -7.48, 38.79], [-12.08, -6.45, 38.39], [-10.57, -8.47, 38.04], [-8.32, -7.58, 37.57], [-6.83, -9.49, 37.15], [-4.55, -8.62, 36.78], [-12.04, -5.1, 36.28], [-11.49, -9.58, 35.99], [-6.55, -0.7, 35.54], [-7.84, -10.63, 35.14], [-4.54, -7.17, 34.78], [-2.3, -6.28, 34.31], [-11.46, -8.19, 33.9], [-9.19, -7.32, 33.52], [-7.79, -9.28, 33.02], [-5.47, -8.28, 32.74], [-2.31, -4.88, 32.28], [-12.5, -9.33, 31.92], [-7.36, -0.34, 31.56], [-8.62, -10.52, 31.08], [-5.41, -6.95, 30.63], [-3.16, -6.06, 30.27], [-12.26, -7.95, 29.83], [-9.94, -6.94, 29.62], [-8.41, -8.91, 29.22], [-6.0, -8.23, 28.44], [-3.21, -4.78, 28.17], [-12.91, -9.4, 27.99], [-7.75, -0.17, 27.34], [-8.9, -10.43, 27.39], [-3.73, -1.1, 26.89]], "largest_force_eV_per_A": 0.069}, "run_times": ["structure search with the learned potential PET-MAD and D3 (280 atoms): 934 s on 16 vCPUs (AMD EPYC).", "r²SCAN+rVV10 potentials and edges of a bulk crystal in our DFT code, 2 runs (4 to 8 atoms): 3 to 7 s each on 16 vCPUs (AMD EPYC).", "HSE06 band edges of a bulk crystal in our DFT code, 2 runs (4 to 8 atoms): 7 to 20 s each on 16 vCPUs (AMD EPYC).", "r²SCAN+rVV10 relaxation of a slab in our DFT code, 5 runs (112 to 280 atoms): 171 to 988 s each on 16 vCPUs (Intel Xeon).", "r²SCAN+rVV10 single point of a slab in our DFT code, 5 runs (112 to 280 atoms): 53 to 554 s each on 16 vCPUs (Intel Xeon)."]}